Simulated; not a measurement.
{"formula": "Pb2IrF8", "space_group": "C2/m", "property": "magnetic ordering temperature, exchange couplings and magnons", "method": {"name": "r²SCAN fit to collinear orders' energies, with a classical Monte Carlo", "program": "The DFT code and UppASD 6.0.2", "known_error": "On insulators in our tests, it came within a quarter of the measured ordering temperature for 8 of 17, and was mostly too high."}, "notes": ["These values belong to the calculated collinear order, which may well not be the real one, and another order would have others.", "The couplings are from the energies of collinear orders, with the relaxed crystal held. 10 runs were made, in cells of up to 22 atoms. The k-meshes have 60 to 72 points.", "They are fitted to E = −Σ J e·e over pairs of unit vectors, so a positive J favours parallel spins. There are 5 couplings, out to 9.0 Å, which take in those of longer bonds. The fit has no separate term for one bond within that reach, at 8.99 Å, so its coupling is either missing or taken in by others. They have as many terms as there are energies, so nothing tests the fit.", "The Curie–Weiss temperature is much rougher than an ordering temperature, and can have the wrong sign where couplings compete.", "A coupling's neighbours are the number of such pairs that an atom of its first site has, on average.", "With the same couplings, quantum spins S would have mean-field and Curie–Weiss temperatures (S + 1)/S times as large as these classical ones.", "The values leave out spin–orbit coupling.", "The remaining notes are on the crystal's structure and ground state.", "The magnetic orders were compared without spin–orbit coupling, which is strong on Ir, and can change which is lowest.", "r²SCAN can choose the wrong magnetic order, or give one to a crystal that really has none."], "caution": "The crystal's structure or ground state is in some doubt; see the notes after the results.", "structure": {"cell": {"a": 10.451, "b": 7.632, "c": 4.764, "beta": 109.14}, "sites": [["Pb", "4i", 0.3436, 0, 0.6529], ["Ir", "2a", 0, 0, 0], ["F", "4i", 0.1176, 0, 0.766], ["F", "4i", 0.4183, 0, 0.1888], ["F", "8j", 0.12, 0.1788, 0.2489]], "relaxed_in": "r²SCAN", "starting_structure": "a guess, made by putting other elements into another crystal's structure, and relaxing or resizing it with learned potentials"}, "values": {"curie_temperature_K": null, "mean_field_temperature_K": 1.9, "curie_weiss_temperature_K": 1.9, "model_keeps_the_order": true, "magnon_bandwidth_meV": 2.1, "spin_wave_stiffness_meV_Å2": 1.6, "exchange_stiffness_pJ_per_m": 0.0, "mean_spins_with_what_they_induce_μB": {"Ir": 1.0}, "chief_couplings": [{"pair": "Ir–Ir", "distance_Å": 4.76, "neighbours": 2, "J_meV": 0.2}, {"pair": "Ir–Ir", "distance_Å": 6.47, "neighbours": 4, "J_meV": 0.03}, {"pair": "Ir–Ir", "distance_Å": 6.95, "neighbours": 4, "J_meV": 0.0}, {"pair": "Ir–Ir", "distance_Å": 7.63, "neighbours": 2, "J_meV": -0.02}, {"pair": "Ir–Ir", "distance_Å": 9.0, "neighbours": 4, "J_meV": 0.0}]}, "ground_state": {"method": "r²SCAN", "program": "dft", "energy_above_hull_meV_per_atom": 3, "magnetic_order": "ferromagnetic", "kind_of_order_is_decided_in_this_method": false}, "notes_on_the_results": {"notes": ["All of one atom's couplings add up to: Ir +0.50 meV.", "In the model this order is stable against every small turn, so no spiral, canting or other order lies lower.", "In a classical Monte Carlo (UppASD) it orders at 0.95 K, against 1.9 K in mean field. In one direction the order has next to no stiffness, so the Monte Carlo's figure depends much on the shape of the sample that was simulated, and isn't given as a value.", "The magnons are from linear spin-wave theory without anisotropy. Their stiffness is the geometric mean of three principal values that run from 0.12 to 9.8 meV Å².", "The remaining notes are on the crystal's structure and ground state.", "Learned potentials relaxed some other structures of this formula and put them higher, and DFT didn't calculate them, so one may still be lower.", "The magnetic order is undecided, since the lowest states are too close to rank with confidence.", "Without a U, the gap in r²SCAN of a compound with moments on an open d shell can be several times too narrow."]}, "run_times": {"this_property": ["r²SCAN single point, 10 runs (22 atoms, spin-polarised): from 11 s (60 k-points) to 23 s (72 k-points) on 16 vCPUs, summing to 2.6 min.", "UppASD, classical Heisenberg Monte Carlo temperature scan with the model's ground state and spin waves (1 spin and 8 couplings per cell, supercells of some thousands of spins): 36 s on 16 vCPUs (AMD EPYC).", "Together these used 52 vCPU-minutes."]}}